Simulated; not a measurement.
{"material": "R-3m Sr₂NBr(0001) on F-43m CdTe(110)", "family": "junctions of semiconductors and insulators", "design": {"substrate": "CdTe", "film": "Sr2NBr", "fit": 1}, "method": "One abrupt interface between two stoichiometric slabs in vacuum, at 0 K, with the film strained to the substrate. Indices are on the axes of each space group's standard setting. Each crystal was relaxed beforehand in r²SCAN+rVV10 in VASP. The learned potential PET-MAD ranked its faces and endings, and with D3 chose the arrangement, and but for magnetic metals and some other magnets set the film's thinning and inner displacements and each slab's far face, which DFT holds as they are. r²SCAN+rVV10 in our DFT code (PAW, 480 eV, dipole correction) relaxed up to 6 Å on each side of the interface, and the same atoms of each slab alone, for up to three pairs of endings. The values are those of the pair with the highest work of separation less the cost of its two cuts, which is the potential's less what the bare slabs gain in DFT. Band edges are those of the unstrained bulk crystals in HSE06, plus any spin–orbit shift from r²SCAN in VASP, lined up by the atoms' potentials in each slab's middle, and followed to the interface along any field there.", "check_against_measurements": {"summary": "The valence offsets were compared with published measurements on 103 pairs, whatever face was measured, and the conduction offsets on 40, many of them derived from measured gaps. They were 0.91 and 0.93 eV off (root mean square). Half of the valence offsets were within 0.38 eV, but 19 missed by over 1 eV, and the worst by 3.9 eV. Sorted afterwards, those with a face that is said to be made neutral by a partly filled plane, or with a warning of a field, did no better than predicting no change, and those with a gap of over 6 eV were about 1.2 eV off. The work and the dipole are unchecked. About a fifth of the library was added after this comparison: most of its magnets, ordered alloys and semimetals, every crystal of over 24 atoms, and those with Pr, Nd or a noble gas.", "properties": {"valence offset": {"bar": "missed, with a mean error in a change of 0.92 eV, against a bar of 0.35 and 1.76 for predicting no change", "least_change_taken_as_resolved": "0.95 eV"}, "conduction offset": {"bar": "missed, with a mean error in a change of 0.70 eV, against a bar of 0.35 and 1.42 for predicting no change", "least_change_taken_as_resolved": "0.95 eV"}}}, "known_limit": "Our DFT code often warns that a k-mesh, which is shifted off Γ, lacks the crystal's symmetry. For 107 bulk crystals with that warning, the HSE06 gaps were within 0.1 eV of VASP's. Its effect on the slabs is untested.", "warnings": ["Nothing tests how far the two crystals would react in time, or whether this interface could be grown. Other faces, endings or oxygen contents can give very different values."], "caution": "Some of these results are doubtful; see the notes after them.", "substrate": {"formula": "CdTe", "space_group": "F-43m", "lattice_lengths_A": [6.527, 6.527, 6.527], "face": "(110)", "cells_in_the_ending": 1, "outer_planes_before_relaxing": "CdTe, CdTe at 2.3 Å", "on_the_relaxed_bare_face": "each element's outermost atom lies at a depth of 0.0 Å for Te and 0.8 Å for Cd", "hse06_gap_eV": 1.29, "r2scan_rvv10_gap_without_spin_orbit_coupling_eV": 1.17, "spin_orbit_coupling_included": true, "bare_ionisation_energy_eV": 5.45, "bare_electron_affinity_eV": 4.16}, "film": {"formula": "Sr2NBr", "space_group": "R-3m", "lattice_lengths_A": [3.923, 3.923, 21.849], "face": "(0001)", "cells_in_the_ending": 2, "outer_planes_before_relaxing": "Br, Sr₂ at 2.3 Å", "on_the_relaxed_bare_face": "each element's outermost atom lies at a depth of 0.0 Å for Br, 2.1 Å for Sr and 3.4 Å for N", "note": "The lattice lengths are the unstrained crystal's, and the bare levels the strained film's.", "hse06_gap_eV": 2.88, "r2scan_rvv10_gap_without_spin_orbit_coupling_eV": 2.2, "spin_orbit_coupling_included": true, "bare_ionisation_energy_eV": 5.81, "bare_electron_affinity_eV": 2.94}, "fit": "12 cells of Sr₂NBr(0001) on 5 of CdTe(110), with [11-20] along [1-11], in 150.6 Å² and 244 atoms; the film is strained by −2.0% and −3.9% in the plane and +2.0% along its normal", "values": {"valence_offset_eV": -0.1, "conduction_offset_eV": 1.49, "work_of_separation_J_per_m2": 0.32, "shortest_distance_across_A": 2.81, "interface_dipole_eV": 0.27, "alignment": "between types I and II, as the two valence edges are nearly level"}, "standard_errors": {}, "definitions": {"valence_offset_eV": "The film's valence edge less the substrate's.", "conduction_offset_eV": "The film's conduction edge less the substrate's.", "work_of_separation_J_per_m2": "The energy to part the interface into two relaxed slabs, with the film still strained.", "shortest_distance_across_A": "The shortest distance between an atom of the substrate and one of the film.", "interface_dipole_eV": "How far joining raises the film's levels against the substrate's, from where a common vacuum level puts them."}, "search": ["the learned potential PET-MAD, with D3's dispersion, relaxed 32 placings, and has a work of separation of 0.34 J/m² for this one", "CdTe ends, before relaxing and in one cell of its face, in CdTe, CdTe at 2.3 Å", "Sr₂NBr(0001) is made neutral by a partly filled outer plane, and ends, before relaxing and in 2 cells of its face, in Br, Sr₂ at 2.3 Å"], "other_endings": [], "bonding": "shortest distance across 2.81 Å (Br–Cd, the film's atom first); contacts within 1.17 times their covalent radii and 0.7 Å of both atoms' shortest: Br–Cd 3.3 per nm² at 2.81–2.94 Å, Sr–Te 2.0 per nm² at 3.52–3.73 Å", "structure": {"cell_A": [[-9.23, 6.527, 0.0], [-4.615, -13.054, 0.0], [0.0, 0.0, 57.6]], "symbols": "Cd Te Cd Te Cd Te Cd Te Cd Te Cd Te Cd Te Cd Te Cd Te Cd Te Cd Te Cd Te Cd Te Cd Te Cd Te Cd Te Cd Te Cd Te Cd Te Cd Te Cd Te Cd Te Cd Te Cd Te Cd Te Cd Te Cd Te Cd Te Cd Te Cd Te Cd Te Cd Te Cd Te Cd Te Cd Te Cd Te Cd Te Cd Te Cd Te Cd Te Cd Te Cd Te Cd Te Cd Te Cd Te Cd Te Cd Te Cd Te Cd Te Cd Te Br Sr Sr N N Sr Sr Br Br Sr Sr N N Sr Sr Br Br Sr Sr N N Sr Sr Br Br Sr Sr N N Sr Sr Br Br Sr Sr N N Sr Sr Br Br Sr Sr N N Sr Sr Br Br Sr Sr N N Sr Sr Br Br Sr Sr N N Sr Sr Br Br Sr Sr N N Sr Sr Br Br Sr Sr N N Sr Sr Br Br Sr Sr N N Sr Sr Br Br Sr Sr N N Sr Sr Br Br Sr Sr N N Sr Sr Br Br Sr Sr N N Sr Sr Br Br Sr Sr N N Sr Sr Br Br Sr Sr N N Sr Sr Br Br Sr Sr N N Sr Sr Br Br Sr Sr N N Sr Sr Br", "substrate_atoms": 100, "positions_from_the_learned_potential_A": [[-6.93, -2.79, 7.4], [-9.23, -1.49, 6.59], [-9.23, -6.6, 9.01], [-6.93, -4.95, 9.14], [-6.92, -3.26, 11.4], [-9.23, -1.63, 11.4], [-9.23, -0.0, 13.71], [-6.92, -4.9, 13.71], [-6.92, -3.26, 16.02], [-9.23, -1.63, 16.02], [-9.23, -6.53, 18.32], [-6.92, -4.9, 18.32], [-6.92, -3.26, 20.63], [-9.23, -1.63, 20.63], [-9.23, -6.53, 22.94], [-6.92, -4.9, 22.94], [-6.83, -3.39, 25.35], [-9.06, -1.65, 25.14], [-9.33, -6.2, 27.1], [-6.93, -4.9, 27.79], [-6.93, 3.73, 7.4], [-9.23, 5.04, 6.59], [-9.23, -0.07, 9.01], [-6.93, 1.58, 9.14], [-6.92, 3.26, 11.4], [-9.23, 4.9, 11.4], [-9.23, 6.53, 13.71], [-6.92, 1.63, 13.71], [-6.92, 3.26, 16.02], [-9.23, 4.9, 16.02], [-9.23, -0.0, 18.32], [-6.92, 1.63, 18.32], [-6.92, 3.26, 20.63], [-9.23, 4.9, 20.63], [-9.23, -0.0, 22.94], [-6.92, 1.63, 22.94], [-6.96, 3.25, 25.29], [-9.27, 4.88, 25.29], [-9.21, 0.37, 27.02], [-6.86, 1.76, 27.72], [-2.31, -2.79, 7.4], [-4.62, -1.49, 6.59], [-4.62, -6.6, 9.01], [-2.31, -4.95, 9.14], [-2.31, -3.26, 11.4], [-4.62, -1.63, 11.4], [-4.62, -0.0, 13.71], [-2.31, -4.9, 13.71], [-2.31, -3.26, 16.02], [-4.62, -1.63, 16.02], [-4.62, -6.53, 18.32], [-2.31, -4.9, 18.32], [-2.31, -3.26, 20.63], [-4.62, -1.63, 20.63], [-4.62, -6.53, 22.94], [-2.31, -4.9, 22.94], [-2.31, -3.48, 25.48], [-4.55, -1.76, 25.14], [-4.93, -6.64, 26.93], [-2.61, -5.36, 27.66], [-6.93, -9.32, 7.4], [-9.23, -8.01, 6.59], [-4.62, -0.07, 9.01], [-2.31, 1.58, 9.14], [-6.92, -9.79, 11.4], [-9.23, -8.16, 11.4], [-9.23, -6.53, 13.71], [-2.31, 1.63, 13.71], [-6.92, -9.79, 16.02], [-9.23, -8.16, 16.02], [-4.62, -0.0, 18.32], [-2.31, 1.63, 18.32], [-6.92, -9.79, 20.63], [-9.23, -8.16, 20.63], [-4.62, -0.0, 22.94], [-2.31, 1.63, 22.94], [-7.07, -10.01, 25.41], [-9.25, -8.2, 25.19], [-4.62, 0.23, 27.05], [-2.26, 1.58, 27.86], [-11.54, -2.79, 7.4], [-4.62, -8.01, 6.59], [-9.23, 6.46, 9.01], [-11.54, -4.95, 9.14], [-11.54, -3.26, 11.4], [-4.62, -8.16, 11.4], [-4.62, -6.53, 13.71], [-11.54, -4.9, 13.71], [-11.54, -3.26, 16.02], [-4.62, -8.16, 16.02], [0.0, 0.0, 18.32], [-11.54, -4.9, 18.32], [-11.54, -3.26, 20.63], [-4.62, -8.16, 20.63], [0.0, 0.0, 22.94], [-11.54, -4.9, 22.94], [-11.43, -3.12, 25.13], [-4.74, -8.47, 24.94], [-13.6, -5.99, 27.04], [-11.35, -4.34, 27.64], [-5.29, -3.22, 51.01], [-4.08, -1.49, 48.8], [-3.63, 2.39, 48.86], [-6.22, -1.26, 47.43], [-2.77, 0.34, 47.48], [-4.94, 0.55, 46.12], [-5.34, -3.28, 46.11], [-3.67, 2.34, 43.76], [-4.06, -1.47, 43.76], [-6.24, -1.29, 41.41], [-2.78, 0.34, 41.41], [-5.34, -3.28, 40.05], [-4.95, 0.52, 40.05], [-4.06, -1.47, 38.69], [-3.67, 2.34, 38.69], [-2.77, 0.34, 36.34], [-6.23, -1.29, 36.34], [-5.34, -3.3, 33.95], [-4.96, 0.54, 33.9], [-4.46, -5.29, 32.54], [-4.07, -1.49, 32.7], [-3.09, -3.48, 31.25], [-2.79, 0.26, 31.18], [-4.29, -1.74, 29.07], [-6.06, -10.83, 51.01], [-4.85, -9.1, 48.8], [-4.4, -5.22, 48.86], [-6.98, -8.88, 47.43], [-3.54, -7.27, 47.48], [-5.71, -7.06, 46.12], [-6.11, -10.9, 46.11], [-4.44, -5.28, 43.76], [-4.82, -9.09, 43.76], [-7.01, -8.9, 41.41], [-3.54, -7.27, 41.41], [-6.11, -10.9, 40.05], [-5.72, -7.09, 40.05], [-4.82, -9.08, 38.69], [-4.44, -5.28, 38.69], [-3.54, -7.27, 36.34], [-7.0, -8.9, 36.34], [-6.13, -10.9, 33.93], [-5.72, -7.11, 33.95], [-0.65, 0.21, 32.66], [-4.8, -9.09, 32.68], [-3.94, -11.1, 31.16], [-3.5, -7.25, 31.27], [-4.85, -8.63, 29.03], [-8.37, -1.04, 51.01], [-7.15, 0.69, 48.8], [-6.71, 4.57, 48.86], [-9.29, 0.92, 47.43], [-5.85, 2.52, 47.48], [-8.01, 2.73, 46.12], [-8.41, -1.11, 46.11], [-6.75, 4.51, 43.76], [-7.13, 0.7, 43.76], [-9.31, 0.89, 41.41], [-5.85, 2.52, 41.41], [-8.42, -1.11, 40.05], [-8.03, 2.7, 40.05], [-7.13, 0.71, 38.69], [-6.75, 4.51, 38.69], [-5.85, 2.52, 36.34], [-9.31, 0.89, 36.34], [-8.43, -1.11, 33.93], [-8.01, 2.63, 34.03], [-7.55, -3.16, 32.61], [-7.15, 0.73, 32.54], [-6.29, -1.31, 31.24], [-5.87, 2.61, 31.14], [-8.54, -1.39, 29.14], [-9.14, -8.66, 51.01], [-7.92, -6.93, 48.8], [-7.48, -3.04, 48.86], [-10.06, -6.7, 47.43], [-6.62, -5.1, 47.48], [-8.78, -4.89, 46.12], [-9.18, -8.72, 46.11], [-7.52, -3.1, 43.76], [-7.9, -6.91, 43.76], [-10.08, -6.73, 41.41], [-6.62, -5.1, 41.41], [-9.19, -8.72, 40.05], [-8.8, -4.92, 40.05], [-7.9, -6.91, 38.69], [-7.52, -3.1, 38.69], [-6.62, -5.1, 36.34], [-10.08, -6.73, 36.34], [-9.15, -8.77, 33.96], [-8.8, -4.94, 33.98], [-3.7, 2.29, 32.5], [-7.87, -6.9, 32.63], [-6.98, -8.93, 31.21], [-6.62, -5.12, 31.23], [-8.99, -8.41, 29.05], [-2.21, -5.39, 51.01], [-10.23, 2.86, 48.8], [-0.56, 0.22, 48.86], [-3.14, -3.44, 47.43], [-8.93, 4.69, 47.48], [-1.86, -1.63, 46.12], [-2.26, -5.46, 46.11], [-0.59, 0.16, 43.76], [-10.21, 2.88, 43.76], [-3.16, -3.47, 41.41], [-8.93, 4.69, 41.41], [-2.26, -5.46, 40.05], [-1.88, -1.65, 40.05], [-10.21, 2.88, 38.69], [-0.59, 0.16, 38.69], [-8.93, 4.69, 36.34], [-3.16, -3.47, 36.34], [-2.26, -5.49, 34.0], [-1.94, -1.66, 34.06], [-10.59, -0.96, 32.61], [-10.25, 2.82, 32.86], [-9.3, 0.93, 31.19], [-8.95, 4.67, 31.6], [-9.95, 3.34, 29.28], [-12.21, -6.48, 51.01], [-11.0, -4.75, 48.8], [-10.56, -0.87, 48.86], [-3.91, -11.05, 47.43], [-9.7, -2.92, 47.48], [-11.86, -2.71, 46.12], [-12.26, -6.54, 46.11], [-10.59, -0.93, 43.76], [-10.98, -4.73, 43.76], [-3.93, -11.08, 41.41], [-9.7, -2.92, 41.41], [-12.26, -6.55, 40.05], [-11.88, -2.74, 40.05], [-10.98, -4.73, 38.69], [-10.59, -0.93, 38.69], [-9.7, -2.92, 36.34], [-3.93, -11.08, 36.34], [-12.27, -6.52, 34.02], [-11.9, -2.76, 33.97], [-6.7, 4.49, 32.76], [-11.03, -4.75, 32.62], [-10.11, -6.76, 31.32], [-9.75, -2.98, 31.28], [-12.36, -7.11, 29.34]], "relaxed_positions_A": [[-6.93, -2.79, 7.4], [-9.23, -1.49, 6.59], [-9.23, -6.6, 9.01], [-6.93, -4.95, 9.14], [-6.92, -3.26, 11.4], [-9.23, -1.63, 11.4], [-9.23, 0.0, 13.71], [-6.92, -4.9, 13.71], [-6.92, -3.26, 16.02], [-9.23, -1.63, 16.02], [-9.23, -6.53, 18.32], [-6.92, -4.9, 18.32], [-6.92, -3.26, 20.63], [-9.23, -1.63, 20.63], [-9.23, -6.53, 22.94], [-6.92, -4.9, 22.94], [-6.84, -3.39, 25.36], [-9.06, -1.64, 25.14], [-9.33, -6.21, 27.15], [-6.92, -4.89, 27.77], [-6.93, 3.73, 7.4], [-9.23, 5.04, 6.59], [-9.23, -0.07, 9.01], [-6.93, 1.58, 9.14], [-6.92, 3.26, 11.4], [-9.23, 4.9, 11.4], [-9.23, 6.53, 13.71], [-6.92, 1.63, 13.71], [-6.92, 3.26, 16.02], [-9.23, 4.9, 16.02], [-9.23, 0.0, 18.32], [-6.92, 1.63, 18.32], [-6.92, 3.26, 20.63], [-9.23, 4.9, 20.63], [-9.23, 0.0, 22.94], [-6.92, 1.63, 22.94], [-6.95, 3.27, 25.29], [-9.27, 4.88, 25.28], [-9.21, 0.37, 27.06], [-6.84, 1.77, 27.7], [-2.31, -2.79, 7.4], [-4.62, -1.49, 6.59], [-4.62, -6.6, 9.01], [-2.31, -4.95, 9.14], [-2.31, -3.26, 11.4], [-4.62, -1.63, 11.4], [-4.62, 0.0, 13.71], [-2.31, -4.9, 13.71], [-2.31, -3.26, 16.02], [-4.62, -1.63, 16.02], [-4.62, -6.53, 18.32], [-2.31, -4.9, 18.32], [-2.31, -3.26, 20.63], [-4.62, -1.63, 20.63], [-4.62, -6.53, 22.94], [-2.31, -4.9, 22.94], [-2.3, -3.46, 25.47], [-4.55, -1.76, 25.12], [-4.94, -6.66, 26.95], [-2.61, -5.34, 27.6], [-6.93, -9.32, 7.4], [-9.23, -8.01, 6.59], [-4.62, -0.07, 9.01], [-2.31, 1.58, 9.14], [-6.92, -9.79, 11.4], [-9.23, -8.16, 11.4], [-9.23, -6.53, 13.71], [-2.31, 1.63, 13.71], [-6.92, -9.79, 16.02], [-9.23, -8.16, 16.02], [-4.62, 0.0, 18.32], [-2.31, 1.63, 18.32], [-6.92, -9.79, 20.63], [-9.23, -8.16, 20.63], [-4.62, 0.0, 22.94], [-2.31, 1.63, 22.94], [-7.07, -10.01, 25.42], [-9.24, -8.19, 25.19], [-4.63, 0.2, 27.07], [-2.27, 1.57, 27.83], [-11.54, -2.79, 7.4], [-4.62, -8.01, 6.59], [-9.23, 6.46, 9.01], [-11.54, -4.95, 9.14], [-11.54, -3.26, 11.4], [-4.62, -8.16, 11.4], [-4.62, -6.53, 13.71], [-11.54, -4.9, 13.71], [-11.54, -3.26, 16.02], [-4.62, -8.16, 16.02], [0.0, 0.0, 18.32], [-11.54, -4.9, 18.32], [-11.54, -3.26, 20.63], [-4.62, -8.16, 20.63], [0.0, 0.0, 22.94], [-11.54, -4.9, 22.94], [-11.43, -3.11, 25.13], [-4.74, -8.46, 24.93], [-13.6, -6.02, 27.07], [-11.36, -4.35, 27.62], [-5.28, -3.22, 51.05], [-4.07, -1.5, 48.84], [-3.63, 2.39, 48.9], [-6.21, -1.27, 47.47], [-2.77, 0.34, 47.51], [-4.93, 0.54, 46.16], [-5.33, -3.29, 46.15], [-3.67, 2.33, 43.8], [-4.05, -1.48, 43.8], [-6.23, -1.3, 41.45], [-2.77, 0.34, 41.45], [-5.33, -3.29, 40.09], [-4.95, 0.52, 40.09], [-4.05, -1.48, 38.73], [-3.67, 2.33, 38.73], [-2.77, 0.34, 36.38], [-6.23, -1.3, 36.38], [-5.33, -3.31, 33.99], [-4.96, 0.52, 33.95], [-4.45, -5.29, 32.58], [-4.06, -1.5, 32.73], [-3.08, -3.48, 31.3], [-2.8, 0.25, 31.25], [-4.29, -1.74, 29.08], [-6.05, -10.84, 51.05], [-4.84, -9.11, 48.84], [-4.4, -5.23, 48.9], [-6.98, -8.88, 47.47], [-3.54, -7.28, 47.51], [-5.7, -7.07, 46.16], [-6.1, -10.9, 46.15], [-4.43, -5.28, 43.8], [-4.82, -9.09, 43.8], [-7.0, -8.91, 41.45], [-3.54, -7.28, 41.45], [-6.1, -10.9, 40.09], [-5.72, -7.1, 40.09], [-4.82, -9.09, 38.73], [-4.44, -5.28, 38.73], [-3.54, -7.28, 36.38], [-7.0, -8.91, 36.38], [-6.13, -10.91, 33.98], [-5.72, -7.12, 34.01], [-0.65, 0.19, 32.68], [-4.81, -9.1, 32.71], [-3.94, -11.12, 31.23], [-3.52, -7.28, 31.34], [-4.86, -8.61, 29.04], [-8.36, -1.05, 51.05], [-7.15, 0.68, 48.84], [-6.7, 4.56, 48.9], [-9.29, 0.91, 47.47], [-5.84, 2.51, 47.51], [-8.01, 2.72, 46.16], [-8.41, -1.11, 46.15], [-6.74, 4.51, 43.8], [-7.13, 0.7, 43.8], [-9.31, 0.88, 41.45], [-5.85, 2.51, 41.45], [-8.41, -1.11, 40.09], [-8.03, 2.69, 40.09], [-7.13, 0.7, 38.73], [-6.74, 4.51, 38.73], [-5.85, 2.51, 36.38], [-9.31, 0.88, 36.38], [-8.42, -1.13, 33.99], [-8.01, 2.63, 34.08], [-7.54, -3.16, 32.64], [-7.14, 0.72, 32.58], [-6.28, -1.32, 31.3], [-5.88, 2.59, 31.21], [-8.53, -1.4, 29.15], [-9.13, -8.66, 51.05], [-7.92, -6.93, 48.84], [-7.47, -3.05, 48.9], [-10.06, -6.71, 47.47], [-6.61, -5.1, 47.51], [-8.78, -4.9, 46.16], [-9.18, -8.73, 46.15], [-7.51, -3.11, 43.8], [-7.9, -6.92, 43.8], [-10.08, -6.74, 41.45], [-6.62, -5.1, 41.45], [-9.18, -8.73, 40.09], [-8.8, -4.92, 40.09], [-7.9, -6.92, 38.73], [-7.51, -3.11, 38.73], [-6.61, -5.1, 36.38], [-10.08, -6.74, 36.38], [-9.15, -8.77, 34.01], [-8.8, -4.95, 34.02], [-3.69, 2.29, 32.54], [-7.87, -6.91, 32.66], [-6.98, -8.93, 31.27], [-6.62, -5.13, 31.28], [-8.99, -8.42, 29.06], [-2.21, -5.4, 51.05], [-10.22, 2.86, 48.84], [-0.55, 0.21, 48.9], [-3.13, -3.44, 47.47], [-8.92, 4.69, 47.51], [-1.86, -1.63, 46.16], [-2.26, -5.46, 46.15], [-0.59, 0.15, 43.8], [-10.2, 2.87, 43.8], [-3.16, -3.47, 41.45], [-8.92, 4.69, 41.45], [-2.26, -5.47, 40.09], [-1.87, -1.66, 40.09], [-10.2, 2.88, 38.73], [-0.59, 0.16, 38.73], [-8.92, 4.69, 36.38], [-3.15, -3.47, 36.38], [-2.27, -5.5, 34.05], [-1.94, -1.67, 34.11], [-10.58, -0.97, 32.65], [-10.24, 2.82, 32.89], [-9.31, 0.91, 31.26], [-8.95, 4.65, 31.62], [-9.91, 3.28, 29.29], [-12.21, -6.49, 51.05], [-10.99, -4.76, 48.84], [-10.55, -0.88, 48.9], [-3.9, -11.06, 47.47], [-9.69, -2.93, 47.51], [-11.85, -2.72, 46.16], [-12.26, -6.55, 46.15], [-10.59, -0.93, 43.8], [-10.97, -4.74, 43.8], [-3.92, -11.09, 41.45], [-9.69, -2.93, 41.45], [-12.26, -6.55, 40.09], [-11.87, -2.75, 40.09], [-10.97, -4.74, 38.73], [-10.59, -0.93, 38.73], [-9.69, -2.93, 36.38], [-3.92, -11.09, 36.38], [-12.27, -6.53, 34.07], [-11.9, -2.78, 34.03], [-6.7, 4.48, 32.79], [-11.02, -4.76, 32.66], [-10.11, -6.78, 31.36], [-9.74, -2.97, 31.33], [-12.36, -7.12, 29.34]], "largest_force_eV_per_A": 0.032}, "notes_on_the_results": {"warnings": ["Sr₂NBr's bare levels, and so the dipole, are those of its partly filled plane, and may be far from a real surface's. So may the line-up, where the crystals hardly bond.", "The joined cell has rearranged, moving an atom of Br in Sr₂NBr by 2.7 Å, and another search could end elsewhere.", "Alone, the slab of Sr₂NBr has rearranged, moving an atom of Br by 2.4 Å, much as in the joined cell. Its bare levels are that slab's, and the work is measured against it."]}, "run_times": ["structure search with the learned potential PET-MAD and D3 (244 atoms): 406 s on 16 vCPUs (AMD EPYC).", "r²SCAN+rVV10 potentials and edges of a bulk crystal in our DFT code, 2 runs (2 to 4 atoms): 4 to 6 s each on 16 vCPUs (AMD EPYC, Intel Xeon).", "HSE06 band edges of a bulk crystal in our DFT code, 2 runs (2 to 4 atoms): 7 to 9 s each on 16 vCPUs (AMD EPYC).", "r²SCAN+rVV10 relaxation of a slab in our DFT code, 3 runs (100 to 244 atoms): 124 to 3,006 s each on 16 vCPUs (Intel Xeon).", "r²SCAN+rVV10 single point of a slab in our DFT code, 3 runs (100 to 244 atoms): 164 to 730 s each on 16 vCPUs (Intel Xeon)."]}